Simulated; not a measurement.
{"material": "R-3m BaSiF₆(11-20) on I4/mmm CaO₂(001)", "family": "junctions of semiconductors and insulators", "design": {"substrate": "CaO2", "film": "BaSiF6", "fit": 1}, "method": "One abrupt interface between two stoichiometric slabs in vacuum, at 0 K, with the film strained to the substrate. Indices are on the axes of each space group's standard setting. Each crystal was relaxed beforehand in r²SCAN+rVV10 in VASP. The learned potential PET-MAD ranked its faces and endings, and with D3 chose the arrangement, and but for magnetic metals and some other magnets set the film's thinning and inner displacements and each slab's far face, which DFT holds as they are. r²SCAN+rVV10 in our DFT code (PAW, 480 eV, dipole correction) relaxed up to 6 Å on each side of the interface, and the same atoms of each slab alone, for up to three pairs of endings. The values are those of the pair with the highest work of separation less the cost of its two cuts, which is the potential's less what the bare slabs gain in DFT. Band edges are those of the unstrained bulk crystals in HSE06, plus any spin–orbit shift from r²SCAN in VASP, lined up by the atoms' potentials in each slab's middle, and followed to the interface along any field there.", "check_against_measurements": {"summary": "The valence offsets were compared with published measurements on 103 pairs, whatever face was measured, and the conduction offsets on 40, many of them derived from measured gaps. They were 0.91 and 0.93 eV off (root mean square). Half of the valence offsets were within 0.38 eV, but 19 missed by over 1 eV, and the worst by 3.9 eV. Sorted afterwards, those with a face that is said to be made neutral by a partly filled plane, or with a warning of a field, did no better than predicting no change, and those with a gap of over 6 eV were about 1.2 eV off. The work and the dipole are unchecked. About a fifth of the library was added after this comparison: most of its magnets, ordered alloys and semimetals, every crystal of over 24 atoms, and those with Pr, Nd or a noble gas.", "properties": {"valence offset": {"bar": "missed, with a mean error in a change of 0.92 eV, against a bar of 0.35 and 1.76 for predicting no change", "least_change_taken_as_resolved": "0.95 eV"}, "conduction offset": {"bar": "missed, with a mean error in a change of 0.70 eV, against a bar of 0.35 and 1.42 for predicting no change", "least_change_taken_as_resolved": "0.95 eV"}}}, "known_limit": "Our DFT code often warns that a k-mesh, which is shifted off Γ, lacks the crystal's symmetry. For 107 bulk crystals with that warning, the HSE06 gaps were within 0.1 eV of VASP's. Its effect on the slabs is untested.", "warnings": ["Nothing tests how far the two crystals would react in time, or whether this interface could be grown. Other faces, endings or oxygen contents can give very different values."], "substrate": {"formula": "CaO2", "space_group": "I4/mmm", "lattice_lengths_A": [3.273, 3.273, 6.634], "face": "(001)", "cells_in_the_ending": 1, "outer_planes_before_relaxing": "O, Ca at 0.8 Å, O at 1.5 Å", "on_the_relaxed_bare_face": "each element's outermost atom lies at a depth of 0.0 Å for O and 0.8 Å for Ca", "hse06_gap_eV": 5.11, "r2scan_rvv10_gap_without_spin_orbit_coupling_eV": 3.51, "spin_orbit_coupling_included": false, "bare_ionisation_energy_eV": 6.44, "bare_electron_affinity_eV": 1.33}, "film": {"formula": "BaSiF6", "space_group": "R-3m", "lattice_lengths_A": [7.131, 7.131, 6.939], "face": "(11-20)", "cells_in_the_ending": 1, "outer_planes_before_relaxing": "F₂, BaSiF₂ at 1.2 Å, F₂ at 2.4 Å", "on_the_relaxed_bare_face": "each element's outermost atom lies at a depth of 0.0 Å for F, 1.2 Å for Si and 1.4 Å for Ba", "note": "The lattice lengths are the unstrained crystal's, and the bare levels the strained film's.", "hse06_gap_eV": 10.32, "r2scan_rvv10_gap_without_spin_orbit_coupling_eV": 8.84, "spin_orbit_coupling_included": true, "bare_ionisation_energy_eV": 10.5, "bare_electron_affinity_eV": 0.19}, "fit": "2 cells of BaSiF₆(11-20) on 5 of CaO₂(001), with [1-10-1] along [110], in 53.6 Å² and 186 atoms; the film is strained by −1.5% and −4.8% in the plane and +2.2% along its normal", "values": {"valence_offset_eV": -3.87, "conduction_offset_eV": 1.33, "work_of_separation_J_per_m2": 0.53, "shortest_distance_across_A": 2.41, "interface_dipole_eV": 0.18, "alignment": "straddling (type I), with the lower conduction edge in CaO₂ and the higher valence edge in CaO₂"}, "standard_errors": {}, "definitions": {"valence_offset_eV": "The film's valence edge less the substrate's.", "conduction_offset_eV": "The film's conduction edge less the substrate's.", "work_of_separation_J_per_m2": "The energy to part the interface into two relaxed slabs, with the film still strained.", "shortest_distance_across_A": "The shortest distance between an atom of the substrate and one of the film.", "interface_dipole_eV": "How far joining raises the film's levels against the substrate's, from where a common vacuum level puts them."}, "search": ["the learned potential PET-MAD, with D3's dispersion, relaxed 32 placings, and has a work of separation of 0.55 J/m² for this one", "CaO₂ ends, before relaxing and in one cell of its face, in O, Ca at 0.8 Å, O at 1.5 Å", "BaSiF₆ ends, before relaxing and in one cell of its face, in F₂, BaSiF₂ at 1.2 Å, F₂ at 2.4 Å"], "other_endings": [], "bonding": "shortest distance across 2.41 Å (F–Ca, the film's atom first); contacts within 1.17 times their covalent radii and 0.7 Å of both atoms' shortest: F–Ca 7.5 per nm² at 2.41–2.52 Å, Ba–O 3.7 per nm² at 2.76–2.78 Å", "structure": {"cell_A": [[3.273, 3.273, 0.0], [-9.819, 6.546, 0.0], [0.0, 0.0, 56.0]], "symbols": "O Ca O O Ca O O Ca O O Ca O O Ca O O Ca O O Ca O O Ca O O Ca O O Ca O O Ca O O Ca O O Ca O O Ca O O Ca O O Ca O O Ca O O Ca O O Ca O O Ca O O Ca O O Ca O O Ca O O Ca O O Ca O O Ca O O Ca O O Ca O O Ca O O Ca O F F Ba Si F F F F F F Ba Si F F F F F F Ba Si F F F F F F Ba Si F F F F F F Ba Si F F F F F F Ba Si F F F F F F Ba Si F F F F F F Ba Si F F F F F F Ba Si F F F F F F Ba Si F F F F F F Ba Si F F F F F F Ba Si F F F F", "substrate_atoms": 90, "positions_from_the_learned_potential_A": [[-6.55, 6.54, 7.53], [-4.91, 8.18, 8.36], [-6.55, 6.54, 9.04], [-4.92, 8.19, 10.9], [-6.56, 6.55, 11.66], [-4.91, 8.18, 12.39], [-6.55, 6.55, 14.21], [-4.91, 8.18, 14.96], [-6.55, 6.55, 15.71], [-4.91, 8.18, 17.52], [-6.55, 6.55, 18.28], [-4.91, 8.18, 19.03], [-6.55, 6.55, 20.84], [-4.93, 8.17, 21.41], [-6.58, 6.47, 22.33], [-4.86, 8.2, 24.75], [-6.54, 6.59, 24.68], [-5.17, 7.81, 26.16], [-3.28, 3.26, 7.53], [-1.64, 4.9, 8.36], [-3.27, 3.27, 9.04], [-1.65, 4.91, 10.9], [-3.28, 3.27, 11.66], [-1.64, 4.91, 12.39], [-3.27, 3.27, 14.21], [-1.64, 4.91, 14.96], [-3.27, 3.27, 15.71], [-1.64, 4.91, 17.52], [-3.27, 3.27, 18.28], [-1.64, 4.91, 19.03], [-3.27, 3.27, 20.84], [-1.69, 4.89, 21.68], [-3.27, 3.16, 22.34], [-1.66, 5.01, 24.21], [-3.35, 3.25, 25.11], [-1.62, 4.74, 25.68], [-3.28, 6.54, 7.53], [-4.91, 4.9, 8.36], [-3.27, 6.54, 9.04], [-4.92, 4.91, 10.9], [-3.28, 6.55, 11.66], [-4.91, 4.91, 12.39], [-3.27, 6.55, 14.21], [-4.91, 4.91, 14.96], [-3.27, 6.55, 15.71], [-4.91, 4.91, 17.52], [-3.27, 6.55, 18.28], [-4.91, 4.91, 19.03], [-3.27, 6.55, 20.84], [-4.92, 4.84, 21.71], [-3.37, 6.53, 22.34], [-4.83, 5.02, 24.17], [-3.35, 6.42, 25.28], [-5.08, 4.83, 25.63], [-6.55, 9.81, 7.53], [-8.19, 8.18, 8.36], [-6.55, 9.81, 9.04], [1.62, 1.64, 10.9], [3.26, 3.27, 11.66], [1.64, 1.64, 12.39], [0.0, 0.0, 14.21], [1.64, 1.64, 14.96], [0.0, 0.0, 15.71], [1.64, 1.64, 17.52], [0.0, 0.0, 18.28], [1.64, 1.64, 19.03], [0.0, 0.0, 20.84], [-8.19, 8.17, 21.73], [-6.52, 9.78, 22.34], [1.96, 1.97, 24.09], [-6.66, 9.65, 25.74], [1.46, 1.48, 25.4], [-0.0, 3.26, 7.53], [-1.64, 1.63, 8.36], [-0.0, 3.27, 9.04], [-1.65, 1.64, 10.9], [-0.01, 3.27, 11.66], [-1.64, 1.64, 12.39], [-0.0, 3.27, 14.21], [-1.64, 1.64, 14.96], [-0.0, 3.27, 15.71], [-1.64, 1.64, 17.52], [-0.0, 3.27, 18.28], [-1.64, 1.64, 19.03], [-0.0, 3.27, 20.84], [-1.64, 1.6, 21.48], [-0.06, 3.22, 22.33], [-1.7, 1.73, 24.49], [0.03, 3.26, 24.71], [-1.81, 1.45, 25.97], [-5.8, 7.71, 48.47], [-1.6, 2.13, 48.25], [3.04, 3.32, 47.08], [-1.04, 3.33, 47.24], [0.53, 2.72, 47.47], [-7.52, 7.2, 46.96], [-1.21, 2.26, 45.9], [-5.36, 7.76, 46.13], [1.73, 2.76, 44.71], [-8.93, 7.06, 44.64], [0.6, 4.92, 43.54], [1.39, 1.64, 43.48], [-6.87, 7.57, 43.6], [-0.15, 2.29, 43.39], [-8.8, 7.05, 42.3], [1.88, 2.74, 42.3], [-5.49, 7.65, 41.04], [-1.44, 2.14, 41.04], [3.09, 3.26, 39.85], [-1.0, 3.26, 39.85], [0.55, 2.61, 39.85], [-7.46, 7.19, 39.84], [-1.43, 2.14, 38.65], [-5.48, 7.65, 38.65], [1.88, 2.74, 37.4], [-8.8, 7.05, 37.39], [0.63, 4.9, 36.2], [1.45, 1.63, 36.2], [-6.82, 7.52, 36.21], [-0.1, 2.28, 36.2], [-8.8, 7.05, 35.01], [1.88, 2.74, 35.01], [-5.49, 7.65, 33.75], [-1.44, 2.14, 33.75], [3.12, 3.25, 32.62], [-0.96, 3.25, 32.56], [0.59, 2.61, 32.64], [-7.42, 7.15, 32.45], [-1.31, 2.12, 31.33], [-5.38, 7.66, 31.4], [1.67, 2.63, 30.2], [-9.01, 6.97, 29.99], [-4.3, 8.08, 28.95], [1.48, 1.55, 28.94], [-6.82, 7.41, 29.2], [-0.03, 2.23, 28.59], [-8.53, 7.0, 27.67], [2.17, 2.69, 27.89], [-0.89, 4.44, 48.47], [-6.51, 5.4, 48.25], [-1.87, 6.6, 47.08], [-5.95, 6.6, 47.24], [-4.38, 6.0, 47.47], [-2.61, 3.93, 46.96], [-6.12, 5.54, 45.9], [-0.45, 4.49, 46.13], [-3.18, 6.03, 44.71], [-4.02, 3.79, 44.64], [-4.31, 8.2, 43.54], [-3.52, 4.92, 43.48], [-1.96, 4.29, 43.6], [-5.06, 5.57, 43.39], [-3.89, 3.78, 42.3], [-3.03, 6.02, 42.3], [-0.58, 4.38, 41.04], [-6.35, 5.42, 41.04], [-1.82, 6.54, 39.85], [-5.91, 6.54, 39.85], [-4.36, 5.89, 39.85], [-2.56, 3.92, 39.84], [-6.34, 5.42, 38.65], [-0.57, 4.38, 38.65], [-3.03, 6.02, 37.4], [-3.89, 3.78, 37.39], [-4.28, 8.17, 36.2], [-3.46, 4.9, 36.2], [-1.91, 4.25, 36.21], [-5.01, 5.55, 36.2], [-3.89, 3.78, 35.01], [-3.03, 6.02, 35.01], [-0.58, 4.38, 33.75], [-6.35, 5.42, 33.75], [-1.79, 6.52, 32.58], [-5.86, 6.52, 32.56], [-4.31, 5.88, 32.63], [-2.52, 3.87, 32.47], [-6.21, 5.4, 31.33], [-0.49, 4.37, 31.38], [-3.17, 5.92, 30.06], [-3.89, 3.66, 29.95], [0.73, 4.85, 28.93], [-3.43, 4.82, 28.81], [-1.83, 4.29, 28.91], [-5.03, 5.35, 28.66], [-3.64, 3.66, 27.58], [-3.02, 6.02, 27.68]], "relaxed_positions_A": [[-6.55, 6.54, 7.53], [-4.91, 8.18, 8.36], [-6.55, 6.54, 9.04], [-4.92, 8.19, 10.9], [-6.56, 6.55, 11.66], [-4.91, 8.18, 12.39], [-6.55, 6.55, 14.21], [-4.91, 8.18, 14.96], [-6.55, 6.55, 15.71], [-4.91, 8.18, 17.52], [-6.55, 6.55, 18.28], [-4.91, 8.18, 19.03], [-6.55, 6.55, 20.84], [-4.93, 8.17, 21.4], [-6.6, 6.47, 22.33], [-4.86, 8.22, 24.68], [-6.54, 6.62, 24.65], [-5.12, 7.86, 26.12], [-3.28, 3.26, 7.53], [-1.64, 4.9, 8.36], [-3.27, 3.27, 9.04], [-1.65, 4.91, 10.9], [-3.28, 3.27, 11.66], [-1.64, 4.91, 12.39], [-3.27, 3.27, 14.21], [-1.64, 4.91, 14.96], [-3.27, 3.27, 15.71], [-1.64, 4.91, 17.52], [-3.27, 3.27, 18.28], [-1.64, 4.91, 19.03], [-3.27, 3.27, 20.84], [-1.69, 4.9, 21.67], [-3.26, 3.16, 22.34], [-1.66, 4.98, 24.17], [-3.34, 3.28, 25.03], [-1.61, 4.76, 25.65], [-3.28, 6.54, 7.53], [-4.91, 4.9, 8.36], [-3.27, 6.54, 9.04], [-4.92, 4.91, 10.9], [-3.28, 6.55, 11.66], [-4.91, 4.91, 12.39], [-3.27, 6.55, 14.21], [-4.91, 4.91, 14.96], [-3.27, 6.55, 15.71], [-4.91, 4.91, 17.52], [-3.27, 6.55, 18.28], [-4.91, 4.91, 19.03], [-3.27, 6.55, 20.84], [-4.93, 4.86, 21.71], [-3.37, 6.55, 22.34], [-4.87, 4.98, 24.16], [-3.32, 6.46, 25.17], [-5.07, 4.87, 25.63], [-6.55, 9.81, 7.53], [-8.19, 8.18, 8.36], [-6.55, 9.81, 9.04], [1.62, 1.64, 10.9], [3.26, 3.27, 11.66], [1.64, 1.64, 12.39], [0.0, 0.0, 14.21], [1.64, 1.64, 14.96], [0.0, 0.0, 15.71], [1.64, 1.64, 17.52], [0.0, 0.0, 18.28], [1.64, 1.64, 19.03], [0.0, 0.0, 20.84], [-8.19, 8.18, 21.73], [-6.53, 9.81, 22.34], [1.96, 1.99, 24.07], [-6.65, 9.69, 25.67], [1.49, 1.5, 25.38], [-0.0, 3.26, 7.53], [-1.64, 1.63, 8.36], [-0.0, 3.27, 9.04], [-1.65, 1.64, 10.9], [-0.01, 3.27, 11.66], [-1.64, 1.64, 12.39], [0.0, 3.27, 14.21], [-1.64, 1.64, 14.96], [0.0, 3.27, 15.71], [-1.64, 1.64, 17.52], [0.0, 3.27, 18.28], [-1.64, 1.64, 19.03], [0.0, 3.27, 20.84], [-1.64, 1.61, 21.44], [-0.07, 3.23, 22.33], [-1.66, 1.72, 24.56], [0.04, 3.28, 24.67], [-1.85, 1.46, 26.03], [-5.78, 7.69, 48.32], [-1.58, 2.11, 48.1], [3.06, 3.3, 46.94], [-1.02, 3.31, 47.1], [0.56, 2.7, 47.33], [-7.5, 7.18, 46.81], [-1.19, 2.24, 45.76], [-5.33, 7.74, 45.99], [1.76, 2.74, 44.57], [-8.9, 7.04, 44.5], [0.62, 4.9, 43.39], [1.41, 1.62, 43.34], [-6.85, 7.55, 43.45], [-0.13, 2.27, 43.25], [-8.77, 7.03, 42.15], [1.91, 2.72, 42.16], [-5.46, 7.63, 40.9], [-1.41, 2.12, 40.9], [3.11, 3.24, 39.7], [-0.98, 3.24, 39.7], [0.57, 2.59, 39.71], [-7.44, 7.17, 39.7], [-1.41, 2.12, 38.51], [-5.46, 7.63, 38.51], [1.9, 2.72, 37.26], [-8.78, 7.03, 37.25], [0.66, 4.88, 36.06], [1.47, 1.61, 36.06], [-6.79, 7.5, 36.06], [-0.08, 2.26, 36.05], [-8.77, 7.03, 34.86], [1.91, 2.72, 34.87], [-5.46, 7.63, 33.61], [-1.41, 2.12, 33.61], [3.14, 3.23, 32.44], [-0.94, 3.23, 32.42], [0.61, 2.58, 32.51], [-7.4, 7.13, 32.33], [-1.3, 2.11, 31.2], [-5.35, 7.64, 31.27], [1.72, 2.63, 30.14], [-8.99, 6.97, 29.92], [-4.3, 8.07, 28.76], [1.52, 1.55, 28.87], [-6.79, 7.39, 29.13], [0.02, 2.25, 28.52], [-8.51, 7.02, 27.6], [2.24, 2.68, 27.84], [-0.87, 4.42, 48.32], [-6.48, 5.38, 48.1], [-1.85, 6.58, 46.94], [-5.93, 6.58, 47.1], [-4.35, 5.98, 47.33], [-2.59, 3.9, 46.81], [-6.1, 5.51, 45.76], [-0.42, 4.46, 45.99], [-3.15, 6.01, 44.57], [-3.99, 3.77, 44.5], [-4.29, 8.18, 43.39], [-3.5, 4.9, 43.34], [-1.94, 4.27, 43.45], [-5.04, 5.55, 43.25], [-3.86, 3.76, 42.15], [-3.0, 6.0, 42.16], [-0.56, 4.36, 40.9], [-6.32, 5.39, 40.9], [-1.8, 6.52, 39.7], [-5.89, 6.52, 39.7], [-4.34, 5.86, 39.71], [-2.53, 3.89, 39.7], [-6.32, 5.4, 38.51], [-0.55, 4.36, 38.51], [-3.01, 6.0, 37.26], [-3.87, 3.76, 37.25], [-4.25, 8.15, 36.06], [-3.44, 4.88, 36.06], [-1.88, 4.23, 36.06], [-4.99, 5.53, 36.05], [-3.86, 3.76, 34.86], [-3.0, 6.0, 34.87], [-0.56, 4.36, 33.61], [-6.32, 5.39, 33.61], [-1.76, 6.49, 32.38], [-5.84, 6.5, 32.42], [-4.29, 5.85, 32.5], [-2.49, 3.86, 32.33], [-6.19, 5.38, 31.19], [-0.47, 4.34, 31.23], [-3.13, 5.94, 29.96], [-3.84, 3.66, 29.86], [0.77, 4.85, 28.71], [-3.4, 4.82, 28.72], [-1.8, 4.3, 28.79], [-5.0, 5.34, 28.61], [-3.63, 3.67, 27.51], [-3.01, 6.03, 27.59]], "largest_force_eV_per_A": 0.128}, "notes_on_the_results": {"warnings": ["In the slab of BaSiF₆, the elements' potentials have shifted from the bulk's by amounts that differ by 0.43 eV, and their mean places its edges."]}, "run_times": ["structure search with the learned potential PET-MAD and D3 (186 atoms): 658 s on 16 vCPUs (AMD EPYC).", "r²SCAN+rVV10 potentials and edges of a bulk crystal in our DFT code, 2 runs (3 to 8 atoms): 4 to 7 s each on 16 vCPUs (AMD EPYC, Intel Xeon).", "HSE06 band edges of a bulk crystal in our DFT code, 2 runs (3 to 8 atoms): 6 to 8 s each on 16 vCPUs (AMD EPYC).", "r²SCAN+rVV10 relaxation of a slab in our DFT code, 3 runs (90 to 186 atoms): 98 to 1,457 s each on 16 vCPUs (AMD EPYC, Intel Xeon).", "r²SCAN+rVV10 single point of a slab in our DFT code, 3 runs (90 to 186 atoms): 45 to 242 s each on 16 vCPUs (AMD EPYC)."]}